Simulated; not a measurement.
{"material": "Cc Cu₂SiS₃(010) on R-3m CdCN₂(01-12)", "family": "junctions of semiconductors and insulators", "design": {"substrate": "CdCN2", "film": "Cu2SiS3", "fit": 1}, "method": "One abrupt interface between two stoichiometric slabs in vacuum, at 0 K, with the film strained to the substrate. Indices are on the axes of each space group's standard setting. Each crystal was relaxed beforehand in r²SCAN+rVV10 in VASP. The learned potential PET-MAD ranked its faces and endings, and with D3 chose the arrangement, and but for magnetic metals and some other magnets set the film's thinning and inner displacements and each slab's far face, which DFT holds as they are. r²SCAN+rVV10 in our DFT code (PAW, 480 eV, dipole correction) relaxed up to 6 Å on each side of the interface, and the same atoms of each slab alone, for up to three pairs of endings. The values are those of the pair with the highest work of separation less the cost of its two cuts, which is the potential's less what the bare slabs gain in DFT. Band edges are those of the unstrained bulk crystals in HSE06, plus any spin–orbit shift from r²SCAN in VASP, lined up by the atoms' potentials in each slab's middle, and followed to the interface along any field there.", "check_against_measurements": {"summary": "The valence offsets were compared with published measurements on 103 pairs, whatever face was measured, and the conduction offsets on 40, many of them derived from measured gaps. They were 0.91 and 0.93 eV off (root mean square). Half of the valence offsets were within 0.38 eV, but 19 missed by over 1 eV, and the worst by 3.9 eV. Sorted afterwards, those with a face that is said to be made neutral by a partly filled plane, or with a warning of a field, did no better than predicting no change, and those with a gap of over 6 eV were about 1.2 eV off. The work and the dipole are unchecked. About a fifth of the library was added after this comparison: most of its magnets, ordered alloys and semimetals, every crystal of over 24 atoms, and those with Pr, Nd or a noble gas.", "properties": {"valence offset": {"bar": "missed, with a mean error in a change of 0.92 eV, against a bar of 0.35 and 1.76 for predicting no change", "least_change_taken_as_resolved": "0.95 eV"}, "conduction offset": {"bar": "missed, with a mean error in a change of 0.70 eV, against a bar of 0.35 and 1.42 for predicting no change", "least_change_taken_as_resolved": "0.95 eV"}}}, "known_limit": "Our DFT code often warns that a k-mesh, which is shifted off Γ, lacks the crystal's symmetry. For 107 bulk crystals with that warning, the HSE06 gaps were within 0.1 eV of VASP's. Its effect on the slabs is untested.", "warnings": ["Nothing tests how far the two crystals would react in time, or whether this interface could be grown. Other faces, endings or oxygen contents can give very different values."], "substrate": {"formula": "CdCN2", "space_group": "R-3m", "lattice_lengths_A": [3.533, 3.533, 14.586], "face": "(01-12)", "cells_in_the_ending": 1, "outer_planes_before_relaxing": "N, CdC at 0.5 Å, N at 1.0 Å, N at 2.8 Å", "on_the_relaxed_bare_face": "each element's outermost atom lies at a depth of 0.0 Å for N, 0.3 Å for C and 0.4 Å for Cd", "hse06_gap_eV": 3.6, "r2scan_rvv10_gap_without_spin_orbit_coupling_eV": 2.73, "spin_orbit_coupling_included": true, "bare_ionisation_energy_eV": 5.7, "bare_electron_affinity_eV": 2.11}, "film": {"formula": "Cu2SiS3", "space_group": "Cc", "lattice_lengths_A": [6.284, 11.067, 6.266], "face": "(010)", "cells_in_the_ending": 1, "outer_planes_before_relaxing": "CuSiS₂, Cu₂S₂ at 1.9 Å", "on_the_relaxed_bare_face": "each element's outermost atom lies at a depth of 0.0 Å for S, 0.9 Å for Si and 0.9 Å for Cu", "note": "The lattice lengths are the unstrained crystal's, and the bare levels the strained film's.", "hse06_gap_eV": 2.51, "r2scan_rvv10_gap_without_spin_orbit_coupling_eV": 1.66, "spin_orbit_coupling_included": true, "bare_ionisation_energy_eV": 6.06, "bare_electron_affinity_eV": 3.55}, "fit": "1 cell of Cu₂SiS₃(010) on 2 of CdCN₂(01-12), with [100] along [20-2-1], in 37.3 Å² and 104 atoms; the film is strained by +3.6% and −3.9% in the plane and −0.5% along its normal", "values": {"valence_offset_eV": 1.2, "conduction_offset_eV": 0.11, "work_of_separation_J_per_m2": 1.11, "shortest_distance_across_A": 1.82, "interface_dipole_eV": 1.56, "alignment": "between types I and II, as the two conduction edges are nearly level"}, "standard_errors": {}, "definitions": {"valence_offset_eV": "The film's valence edge less the substrate's.", "conduction_offset_eV": "The film's conduction edge less the substrate's.", "work_of_separation_J_per_m2": "The energy to part the interface into two relaxed slabs, with the film still strained.", "shortest_distance_across_A": "The shortest distance between an atom of the substrate and one of the film.", "interface_dipole_eV": "How far joining raises the film's levels against the substrate's, from where a common vacuum level puts them."}, "search": ["the learned potential PET-MAD, with D3's dispersion, relaxed 32 placings, and has a work of separation of 1.14 J/m² for this one", "CdCN₂ ends, before relaxing and in one cell of its face, in N, CdC at 0.5 Å, N at 1.0 Å, N at 2.8 Å", "Cu₂SiS₃ ends, before relaxing and in one cell of its face, in CuSiS₂, Cu₂S₂ at 1.9 Å"], "other_endings": [], "bonding": "shortest distance across 1.82 Å (Si–N, the film's atom first); contacts within 1.17 times their covalent radii and 0.7 Å of both atoms' shortest: Si–N 2.7 per nm² at 1.82 Å, S–Cd 5.4 per nm² at 2.62–2.64 Å", "structure": {"cell_A": [[3.533, 5.273, 0.0], [-3.533, 5.273, 0.0], [0.0, 0.0, 53.76]], "symbols": "N Cd C N N Cd C N N Cd C N N Cd C N N Cd C N N Cd C N N Cd C N N Cd C N N Cd C N N Cd C N N Cd C N N Cd C N N Cd C N N Cd C N S S Si Cu S Cu Cu S Cu Si S S S S Si Cu S Cu Cu S Cu Si S S S S Si Cu S Cu Cu S Cu Si S S S S Si Cu S Cu Cu S Cu Si S S", "substrate_atoms": 56, "positions_from_the_learned_potential_A": [[-1.76, 7.15, 6.86], [0.0, 3.27, 7.26], [-1.76, 5.98, 7.18], [1.77, 4.78, 7.51], [-0.0, 8.4, 9.62], [1.77, 4.62, 9.95], [-0.0, 1.98, 10.02], [0.0, 0.82, 10.43], [1.77, 4.31, 12.31], [0.0, 0.54, 12.79], [1.77, 3.17, 12.79], [-1.77, 7.31, 13.26], [-0.0, 5.49, 15.13], [-1.77, 6.99, 15.61], [0.0, 4.36, 15.61], [0.0, 3.22, 16.09], [-1.77, 6.68, 17.96], [-0.0, 2.91, 18.43], [-1.77, 5.54, 18.43], [1.77, 4.41, 18.91], [0.01, 7.85, 20.77], [1.76, 4.17, 21.16], [0.0, 1.48, 21.31], [0.01, 0.37, 21.85], [1.77, 3.49, 23.33], [-0.02, 10.51, 24.16], [-1.77, 7.82, 24.05], [-1.77, 6.89, 24.91], [1.77, 7.15, 6.86], [0.0, 8.54, 7.26], [1.77, 5.98, 7.18], [-1.76, 4.78, 7.51], [-0.0, 3.13, 9.62], [-1.77, 4.62, 9.95], [-0.0, 7.25, 10.02], [0.0, 6.09, 10.43], [-1.77, 4.31, 12.31], [-0.0, 5.81, 12.79], [-1.77, 3.17, 12.79], [1.77, 7.31, 13.26], [-0.0, 0.22, 15.13], [1.77, 6.99, 15.61], [0.0, 9.63, 15.61], [0.0, 8.5, 16.09], [1.77, 6.68, 17.96], [0.0, 8.18, 18.43], [1.77, 5.54, 18.43], [-1.77, 4.41, 18.91], [-0.01, 2.58, 20.77], [-1.77, 4.12, 21.23], [-0.0, 6.75, 21.31], [-0.02, 5.64, 21.85], [-1.78, 3.7, 23.54], [0.01, 5.24, 24.15], [1.76, 7.86, 24.04], [1.76, 6.74, 24.57], [-1.76, 6.43, 46.9], [1.65, 6.52, 46.76], [-0.06, 5.63, 46.04], [-0.05, 0.31, 45.98], [0.01, 3.87, 44.91], [-1.74, 7.55, 44.92], [1.73, 7.69, 44.79], [-0.06, 9.14, 44.59], [-0.06, 5.07, 43.0], [0.08, 10.39, 42.93], [-1.85, 6.46, 42.9], [1.8, 6.43, 42.84], [0.03, 9.06, 41.15], [-0.08, 3.84, 41.07], [1.85, 7.77, 41.06], [-1.84, 7.72, 41.02], [1.7, 6.54, 39.37], [-0.08, 10.38, 39.29], [-0.08, 5.11, 39.19], [-1.83, 6.54, 39.1], [1.7, 7.72, 37.45], [-1.69, 7.77, 37.41], [-0.09, 9.11, 37.41], [0.03, 3.78, 37.32], [-1.74, 6.42, 35.65], [1.68, 6.48, 35.57], [0.08, 5.13, 35.56], [-0.07, 10.36, 35.52], [-0.07, 3.9, 33.87], [-1.84, 7.74, 33.78], [1.69, 7.74, 33.69], [-0.07, 9.17, 33.6], [-0.07, 5.09, 31.95], [0.08, 10.41, 31.91], [-1.85, 6.48, 31.9], [1.79, 6.42, 31.82], [0.03, 9.06, 30.14], [-0.07, 3.82, 30.1], [1.85, 7.77, 30.04], [-1.82, 7.71, 29.99], [1.72, 6.52, 28.37], [-0.05, 10.39, 28.27], [-0.02, 5.09, 28.23], [-1.78, 6.51, 28.1], [1.76, 7.71, 26.49], [-1.78, 7.82, 26.47], [-0.08, 9.1, 26.41], [0.05, 3.82, 26.38]], "relaxed_positions_A": [[-1.76, 7.15, 6.86], [0.0, 3.27, 7.26], [-1.76, 5.98, 7.18], [1.77, 4.78, 7.51], [-0.0, 8.4, 9.62], [1.77, 4.62, 9.95], [-0.0, 1.98, 10.02], [0.0, 0.82, 10.43], [1.77, 4.31, 12.31], [0.0, 0.54, 12.79], [1.77, 3.17, 12.79], [-1.77, 7.31, 13.26], [0.0, 5.49, 15.13], [-1.77, 6.99, 15.61], [0.0, 4.36, 15.61], [0.0, 3.22, 16.09], [-1.77, 6.68, 17.96], [0.0, 2.91, 18.43], [-1.77, 5.54, 18.43], [1.77, 4.41, 18.91], [0.01, 7.83, 20.75], [1.77, 4.13, 21.18], [0.01, 1.45, 21.28], [0.02, 0.34, 21.8], [1.78, 3.48, 23.34], [-0.0, 10.49, 24.18], [-1.76, 7.8, 24.05], [-1.76, 6.9, 24.95], [1.77, 7.15, 6.86], [0.0, 8.54, 7.26], [1.77, 5.98, 7.18], [-1.76, 4.78, 7.51], [-0.0, 3.13, 9.62], [-1.77, 4.62, 9.95], [-0.0, 7.25, 10.02], [0.0, 6.09, 10.43], [-1.77, 4.31, 12.31], [0.0, 5.81, 12.79], [-1.77, 3.17, 12.79], [1.77, 7.31, 13.26], [0.0, 0.22, 15.13], [1.77, 6.99, 15.61], [0.0, 9.63, 15.61], [0.0, 8.5, 16.09], [1.77, 6.68, 17.96], [0.0, 8.18, 18.43], [1.77, 5.54, 18.43], [-1.77, 4.41, 18.91], [-0.01, 2.56, 20.75], [-1.77, 4.08, 21.26], [-0.01, 6.72, 21.27], [-0.02, 5.61, 21.8], [-1.78, 3.74, 23.55], [-0.0, 5.21, 24.17], [1.76, 7.84, 23.94], [1.77, 6.68, 24.33], [-1.74, 6.41, 47.0], [1.67, 6.5, 46.86], [-0.04, 5.61, 46.15], [-0.03, 0.29, 46.08], [0.03, 3.85, 45.02], [-1.72, 7.53, 45.02], [1.75, 7.67, 44.89], [-0.04, 9.11, 44.69], [-0.04, 5.05, 43.1], [0.1, 10.37, 43.03], [-1.83, 6.44, 43.0], [1.82, 6.41, 42.94], [0.04, 9.04, 41.25], [-0.06, 3.82, 41.17], [1.87, 7.75, 41.16], [-1.82, 7.7, 41.12], [1.72, 6.52, 39.47], [-0.06, 10.36, 39.39], [-0.06, 5.09, 39.29], [-1.81, 6.52, 39.2], [1.71, 7.7, 37.55], [-1.67, 7.75, 37.51], [-0.07, 9.09, 37.51], [0.04, 3.76, 37.43], [-1.72, 6.4, 35.75], [1.7, 6.45, 35.67], [0.1, 5.11, 35.66], [-0.05, 10.34, 35.62], [-0.05, 3.88, 33.97], [-1.83, 7.72, 33.88], [1.71, 7.72, 33.79], [-0.05, 9.15, 33.7], [-0.05, 5.07, 32.05], [0.1, 10.39, 32.01], [-1.83, 6.46, 32.0], [1.81, 6.4, 31.92], [0.05, 9.05, 30.23], [-0.05, 3.81, 30.18], [1.87, 7.75, 30.16], [-1.8, 7.71, 30.1], [1.72, 6.5, 28.48], [-0.02, 10.38, 28.38], [-0.05, 5.08, 28.32], [-1.78, 6.54, 28.15], [1.76, 8.06, 26.93], [-1.77, 7.82, 26.51], [-0.1, 9.16, 26.46], [0.08, 3.86, 26.41]], "largest_force_eV_per_A": 0.179}, "run_times": ["structure search with the learned potential PET-MAD and D3 (104 atoms): 279 s on 16 vCPUs (AMD EPYC).", "r²SCAN+rVV10 potentials and edges of a bulk crystal in our DFT code, 2 runs (4 to 12 atoms): 4 to 11 s each on 16 vCPUs (AMD EPYC).", "HSE06 band edges of a bulk crystal in our DFT code, 2 runs (4 to 12 atoms): 6 to 19 s each on 16 vCPUs (AMD EPYC).", "r²SCAN+rVV10 relaxation of a slab in our DFT code, 3 runs (48 to 104 atoms): 64 to 1,292 s each on 16 vCPUs (Intel Xeon).", "r²SCAN+rVV10 single point of a slab in our DFT code, 3 runs (48 to 104 atoms): 36 to 136 s each on 16 vCPUs (Intel Xeon)."]}